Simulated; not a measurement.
{"material": "F-43m ZnTe(110) on Pm-3m Na₃OCl(110)", "family": "junctions of semiconductors and insulators", "design": {"substrate": "Na3OCl", "film": "ZnTe", "fit": 1}, "method": "One abrupt interface between two stoichiometric slabs in vacuum, at 0 K, with the film strained to the substrate. Indices are on the axes of each space group's standard setting. Each crystal was relaxed beforehand in r²SCAN+rVV10 in VASP. The learned potential PET-MAD ranked its faces and endings, and with D3 chose the arrangement, and but for magnetic metals and some other magnets set the film's thinning and inner displacements and each slab's far face, which DFT holds as they are. r²SCAN+rVV10 in our DFT code (PAW, 480 eV, dipole correction) relaxed up to 6 Å on each side of the interface, and the same atoms of each slab alone, for up to three pairs of endings. The values are those of the pair with the highest work of separation less the cost of its two cuts, which is the potential's less what the bare slabs gain in DFT. Band edges are those of the unstrained bulk crystals in HSE06, plus any spin–orbit shift from r²SCAN in VASP, lined up by the atoms' potentials in each slab's middle, and followed to the interface along any field there.", "check_against_measurements": {"summary": "The valence offsets were compared with published measurements on 103 pairs, whatever face was measured, and the conduction offsets on 40, many of them derived from measured gaps. They were 0.91 and 0.93 eV off (root mean square). Half of the valence offsets were within 0.38 eV, but 19 missed by over 1 eV, and the worst by 3.9 eV. Sorted afterwards, those with a face that is said to be made neutral by a partly filled plane, or with a warning of a field, did no better than predicting no change, and those with a gap of over 6 eV were about 1.2 eV off. The work and the dipole are unchecked. About a fifth of the library was added after this comparison: most of its magnets, ordered alloys and semimetals, every crystal of over 24 atoms, and those with Pr, Nd or a noble gas.", "properties": {"valence offset": {"bar": "missed, with a mean error in a change of 0.92 eV, against a bar of 0.35 and 1.76 for predicting no change", "least_change_taken_as_resolved": "0.95 eV"}, "conduction offset": {"bar": "missed, with a mean error in a change of 0.70 eV, against a bar of 0.35 and 1.42 for predicting no change", "least_change_taken_as_resolved": "0.95 eV"}}}, "known_limit": "Our DFT code often warns that a k-mesh, which is shifted off Γ, lacks the crystal's symmetry. For 107 bulk crystals with that warning, the HSE06 gaps were within 0.1 eV of VASP's. Its effect on the slabs is untested.", "warnings": ["Nothing tests how far the two crystals would react in time, or whether this interface could be grown. Other faces, endings or oxygen contents can give very different values."], "caution": "Some of these results are doubtful; see the notes after them.", "substrate": {"formula": "Na3OCl", "space_group": "Pm-3m", "lattice_lengths_A": [4.433, 4.433, 4.433], "face": "(110)", "cells_in_the_ending": 1, "outer_planes_before_relaxing": "Na, NaOCl at 1.6 Å (the cut goes through a plane of Na₂, and leaves it partly filled, with Na)", "on_the_relaxed_bare_face": "each element's outermost atom lies at a depth of 0.0 Å for Na, 1.0 Å for O and 1.0 Å for Cl", "hse06_gap_eV": 3.66, "r2scan_rvv10_gap_without_spin_orbit_coupling_eV": 2.75, "spin_orbit_coupling_included": false, "bare_ionisation_energy_eV": 3.74, "bare_electron_affinity_eV": 0.07}, "film": {"formula": "ZnTe", "space_group": "F-43m", "lattice_lengths_A": [6.085, 6.085, 6.085], "face": "(110)", "cells_in_the_ending": 1, "outer_planes_before_relaxing": "ZnTe, ZnTe at 2.2 Å", "on_the_relaxed_bare_face": "each element's outermost atom lies at a depth of 0.0 Å for Te and 0.7 Å for Zn", "note": "The lattice lengths are the unstrained crystal's, and the bare levels the strained film's.", "hse06_gap_eV": 2.03, "r2scan_rvv10_gap_without_spin_orbit_coupling_eV": 1.83, "spin_orbit_coupling_included": true, "bare_ionisation_energy_eV": 5.39, "bare_electron_affinity_eV": 3.36}, "fit": "1 cell of ZnTe(110) on 1 of Na₃OCl(110), with [1-10] along [001], in 27.8 Å² and 48 atoms; the film is strained by +3.0% and +3.0% in the plane and −1.8% along its normal", "values": {"valence_offset_eV": 2.0, "conduction_offset_eV": 0.37, "work_of_separation_J_per_m2": 1.04, "shortest_distance_across_A": 1.92, "interface_dipole_eV": 3.65, "alignment": "staggered (type II), with the lower conduction edge in Na₃OCl and the higher valence edge in ZnTe"}, "standard_errors": {}, "definitions": {"valence_offset_eV": "The film's valence edge less the substrate's.", "conduction_offset_eV": "The film's conduction edge less the substrate's.", "work_of_separation_J_per_m2": "The energy to part the interface into two relaxed slabs, with the film still strained.", "shortest_distance_across_A": "The shortest distance between an atom of the substrate and one of the film.", "interface_dipole_eV": "How far joining raises the film's levels against the substrate's, from where a common vacuum level puts them."}, "search": ["the learned potential PET-MAD, with D3's dispersion, relaxed 32 placings, and has a work of separation of 1.14 J/m² for this one", "Na₃OCl ends, before relaxing and in one cell of its face, in Na, NaOCl at 1.6 Å (the cut goes through a plane of Na₂, and leaves it partly filled, with Na)", "ZnTe ends, before relaxing and in one cell of its face, in ZnTe, ZnTe at 2.2 Å"], "other_endings": [], "bonding": "shortest distance across 1.92 Å (Zn–O, the film's atom first); contacts within 1.17 times their covalent radii and 0.7 Å of both atoms' shortest: Zn–O 3.6 per nm² at 1.92 Å, Te–Na 14.4 per nm² at 3.20–3.30 Å", "structure": {"cell_A": [[4.433, 0.0, 0.0], [0.0, 6.269, 0.0], [0.0, 0.0, 50.4]], "symbols": "Na Na O Cl Na Na Na O Cl Na Na Na O Cl Na Na Na O Cl Na Na Na O Cl Na Na Na O Cl Na Zn Te Zn Te Zn Te Zn Te Zn Te Zn Te Zn Te Zn Te Zn Te", "substrate_atoms": 30, "positions_from_the_learned_potential_A": [[2.22, 1.95, 7.15], [0.0, 5.99, 7.99], [2.22, 0.06, 8.16], [0.0, 3.15, 8.19], [2.22, 4.52, 9.51], [2.21, 1.29, 10.0], [0.0, 3.16, 11.28], [2.22, 3.12, 11.27], [4.43, 6.25, 11.37], [2.22, 1.57, 12.87], [2.22, 4.7, 12.87], [0.0, 0.0, 14.44], [2.22, 0.0, 14.44], [0.0, 3.13, 14.44], [2.22, 4.7, 16.0], [2.22, 1.57, 16.0], [0.0, 3.13, 17.57], [2.22, 3.13, 17.57], [0.0, 0.0, 17.57], [2.22, 1.57, 19.14], [2.22, 4.7, 19.14], [4.42, 0.03, 20.63], [2.21, 6.26, 20.66], [4.43, 3.03, 20.86], [2.2, 4.61, 22.2], [2.2, 1.43, 22.45], [4.43, 3.23, 24.0], [2.21, 3.31, 24.19], [4.42, 5.96, 23.25], [2.2, 5.5, 25.2], [2.2, 2.2, 42.56], [4.42, 1.01, 43.25], [4.42, 5.81, 41.07], [2.2, 4.28, 41.0], [2.21, 2.66, 38.88], [4.42, 1.13, 38.91], [4.42, 5.81, 36.79], [2.21, 4.28, 36.79], [2.21, 2.67, 34.68], [4.42, 1.15, 34.68], [4.42, 5.81, 32.56], [2.21, 4.28, 32.56], [2.21, 2.69, 30.42], [4.42, 1.17, 30.51], [4.43, 5.78, 28.48], [2.21, 4.28, 28.25], [2.21, 2.59, 25.98], [4.43, 1.21, 26.46]], "relaxed_positions_A": [[2.22, 1.95, 7.15], [0.0, 5.99, 7.99], [2.22, 0.06, 8.16], [0.0, 3.15, 8.19], [2.22, 4.52, 9.51], [2.21, 1.29, 10.0], [0.0, 3.16, 11.28], [2.22, 3.12, 11.27], [4.43, 6.25, 11.37], [2.22, 1.57, 12.87], [2.22, 4.7, 12.87], [0.0, 0.0, 14.44], [2.22, 0.0, 14.44], [0.0, 3.13, 14.44], [2.22, 4.7, 16.0], [2.22, 1.57, 16.0], [0.0, 3.13, 17.57], [2.22, 3.13, 17.57], [0.0, 0.0, 17.57], [2.22, 1.57, 19.14], [2.22, 4.7, 19.14], [4.43, 0.03, 20.63], [2.21, 6.26, 20.67], [4.43, 3.04, 20.87], [2.21, 4.61, 22.2], [2.21, 1.42, 22.45], [4.43, 3.22, 24.0], [2.21, 3.32, 24.21], [4.43, 5.96, 23.28], [2.21, 5.49, 25.2], [2.2, 2.2, 42.59], [4.42, 1.01, 43.28], [4.42, 5.81, 41.1], [2.2, 4.29, 41.03], [2.21, 2.66, 38.91], [4.42, 1.13, 38.94], [4.42, 5.81, 36.82], [2.21, 4.28, 36.82], [2.21, 2.67, 34.71], [4.42, 1.15, 34.71], [4.42, 5.81, 32.59], [2.21, 4.28, 32.59], [2.21, 2.69, 30.44], [4.42, 1.18, 30.54], [4.43, 5.78, 28.51], [2.21, 4.28, 28.27], [2.21, 2.57, 25.98], [4.43, 1.21, 26.49]], "largest_force_eV_per_A": 0.043}, "notes_on_the_results": {"warnings": ["Na₃OCl's bare levels, and so the dipole, are those of its partly filled plane, and may be far from a real surface's. So may the line-up, where the crystals hardly bond."]}, "run_times": ["structure search with the learned potential PET-MAD and D3 (48 atoms): 166 s on 16 vCPUs (AMD EPYC).", "r²SCAN+rVV10 potentials and edges of a bulk crystal in our DFT code, 2 runs (2 to 5 atoms): 4 s each on 16 vCPUs (AMD EPYC).", "HSE06 band edges of a bulk crystal in our DFT code, 2 runs (2 to 5 atoms): 7 to 26 s each on 16 vCPUs (AMD EPYC, Intel Xeon).", "r²SCAN+rVV10 relaxation of a slab in our DFT code, 3 runs (18 to 48 atoms): 17 to 105 s each on 16 vCPUs (AMD EPYC, Intel Xeon).", "r²SCAN+rVV10 single point of a slab in our DFT code, 3 runs (18 to 48 atoms): 20 to 65 s each on 16 vCPUs (AMD EPYC, Intel Xeon)."]}